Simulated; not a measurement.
{"formula": "Y2AlSi", "space_group": "Pmc2_1", "property": "orbital make-up of the electronic states", "method": {"name": "r²SCAN, with Löwdin's projections of the states", "program": "our DFT code", "known_error": "In our tests on 61 crystals, our DFT code and VASP agreed within 0.05 eV on a centre and 1 point on a share nine times in ten, but another choice of orbitals often changes a share by 10 to 60% of itself, and typically moves a centre by 0.1 eV, or by 0.3 for an early metal's d and 0.7 for a metal's p."}, "notes": ["Our DFT code projects the states on free atoms' orbitals, made orthogonal by Löwdin's method, and our own script averages over energy, so counts and shares are approximate.", "A shell's centre is the mean energy of the middle 80% of its filled states, over all its element's atoms, and its marks are the means around their 10% and 90% points. Its count includes its share of the bonds, so a formally empty shell has one too.", "Energies are from the Fermi level, and states are counted down to −17 eV. A shell may have gaps between its marks, so its centre is a mean and needn't be a level. Weight in a distant band can pull a mark far out, and the centre too.", "Densities of states are of both spins, and are converged to about 5%, except beside narrow peaks and in dips. Those at the Fermi level are averaged over about 0.1 eV, so beside a steep edge they take in its tail.", "The rest of the states lies in shells that aren't named, such as most elements' outer s, or in no orbital, as between the atoms. Most metals' empty p shells aren't projected on, so their neighbours' counts and shares take in part of that weight.", "The d shell of Y is wide enough to take in part of the neighbours' states, so its weight in the filled states and at the Fermi level can be too high."], "caution": "The crystal's structure or ground state is in some doubt; see the notes after the results.", "structure": {"cell": {"a": 3.993, "b": 5.836, "c": 8.05}, "sites": [["Y", "2a", 0, 0.1291, 0], ["Y", "2b", 0.5, 0.3607, 0.3584], ["Al", "2a", 0, 0.3742, 0.6441], ["Si", "2b", 0.5, 0.1263, 0.7163]], "relaxed_in": "r²SCAN", "starting_structure": "a guess, made by putting other elements into another crystal's structure, and relaxing or resizing it with learned potentials"}, "values": {"filled_shells": {"Y 4d": {"electrons_per_atom": 2.1, "centre_eV": -1.66, "lower_mark_eV": -5.4, "upper_mark_eV": -0.2}, "Al 3p": {"electrons_per_atom": 2.3, "centre_eV": -2.22, "lower_mark_eV": -6.7, "upper_mark_eV": -0.6}, "Si 3p": {"electrons_per_atom": 3.1, "centre_eV": -2.51, "lower_mark_eV": -5.0, "upper_mark_eV": -1.1}}, "states_at_the_fermi_level_per_eV_per_atom": 0.39, "mean_states_per_eV_per_atom_in_ranges_from_the_fermi_level": {"−1.5 to 0 eV": 0.69, "−0.3 to 0 eV": 0.61, "0 to 0.3 eV": 0.46, "0 to 1.5 eV": 0.49}, "shares_at_the_fermi_level_percent": {"Y 4d": 73, "Al 3p": 14, "Si 3p": 6, "the rest": 7}, "states_at_the_fermi_level_per_eV_per_atom_of_its_element": {"Y 4d": 0.57, "Al 3p": 0.21, "Si 3p": 0.095}}, "ground_state": {"method": "r²SCAN", "program": "our DFT code", "energy_above_hull_meV_per_atom": 8, "magnetic_order": "antiferromagnetic"}, "notes_on_the_results": {"notes": ["Within 1.5 eV of the Fermi level the density of states, per eV and atom and averaged over about 0.1 eV, is highest (0.86) at −1.45 eV. It stays above half of that from −2.73 to −0.03 eV, which reaches beyond those 1.5 eV. Within 1.5 eV of the Fermi level it is lowest (0.37) at +0.05 eV.", "The remaining notes are on the crystal's structure and ground state.", "The crystal lies 8 meV per atom above another structure of this formula, one built by analogy with a form of Pr₂AlSi, in space group Amm2.", "Only some starts reach its moments, and DFT often gives such a metal moments that the real one lacks, so this one's may not be real."]}, "run_times": {"this_property": ["Our DFT code, r²SCAN single point with density of states, 2 runs (16 atoms, 135 k-points, 816-point k-mesh for the density of states, spin-polarised): 96 s to 2.1 min each on 16 vCPUs (AMD EPYC)."]}}